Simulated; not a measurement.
{"formula": "La8Ni2Rh", "space_group": "C2/m", "property": "magnetic ground state among collinear orders", "method": {"name": "r²SCAN", "program": "dft", "known_error": "On metals with no moment on V to Ni or in an f shell in our tests, it told rightly whether a magnet has a net moment or is an antiferromagnet in 4 of 7, gave moments to 7 of 18 that have no magnetic order, and made weak magnets' moments several times too large. Its competing phases and elements may have used any of our builds. Put on one zero, their energies agreed within 0.13 meV per atom in nine of ten, but about one magnetic run in fifty ended in another state."}, "notes": ["The moments are spins alone, and a site's is that within a sphere whose radius is about 0.4 of its atom's shortest bond.", "A label such as La1 counts that element's sites, in the structure's order.", "The polarisation is averaged over about 0.1 eV."], "caution": "Some of these results are doubtful; see the notes after them.", "values": {"magnetic_order": "ferromagnetic", "kind_of_order_is_decided_in_this_method": false, "net_moment_μB_per_formula_unit": 1.18, "magnetisation_T": 0.04, "site_moments_μB": {"La1": 0.05, "La2": 0.06, "La3": -0.04, "La4": 0.07}, "spin_polarisation_at_fermi_level_percent": 9, "list_of_orders": [{"order": "parallel spins", "energy_meV_per_magnetic_atom": 0}, {"order": "no moments", "energy_meV_per_magnetic_atom": 6.9}]}, "structure": {"cell": {"a": 19.227, "b": 3.927, "c": 9.217, "beta": 94.51}, "sites": [["La", "4i", 0.099, 0, 0.5459], ["La", "4i", 0.1556, 0, 0.9617], ["La", "4i", 0.2745, 0, 0.6699], ["La", "4i", 0.4867, 0, 0.7885], ["Rh", "2a", 0, 0, 0], ["Ni", "4i", 0.3306, 0, 0.2678]], "relaxed_in": "r²SCAN", "starting_structure": "a guess, made by putting other elements into a known structure and scaling its cell"}, "ground_state": {"method": "r²SCAN", "program": "dft", "energy_above_hull_meV_per_atom": 39}, "notes_on_the_results": {"notes": ["By their coarse meshes of k-points, the list's energies can be several meV off.", "The magnetic order is undecided, since the lowest states are too close to rank with confidence. One of them has no moments, and the values are for another. DFT often gives a metal weak moments that the real one lacks, so this one's may not be real.", "This is the lowest state found from 11 collinear starts. The list's distances and energies, per La, are from rougher runs with fewer k-points, on the structure relaxed from parallel spins. With the two compared states relaxed and with the full k-points, the best other state lies 3.3 meV per La higher."]}}